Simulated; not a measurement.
{"series": "Diffusion of Ni along the Σ5 (001) twist boundary of metals", "what_changes": "the host", "about": "These values are gathered from the members' own records, and the series may have further members that aren't given here. A pair of members is compared in the methods that have both. The methods disagree on it if two put it in opposite orders, each by more than any stated margin, and it's otherwise too close to tell if one is within that margin. Signs are counted likewise. A percentage is null where the mean size is within the margin. Agreement between methods doesn't show that they're right.", "quantities": [{"quantity": "activation energy in the easiest direction, in eV", "methods_and_checks": ["r²SCAN forms and saddles in the DFT code, from a learned potential's search, with the other methods as single points on those structures, scaled to their own lattices. They're at 0 K, with one defect in a small periodic cell. Each activation energy counts from the lowest state in its own cell, so a boundary that binds the mover can have a higher one than the crystal and still carry more. H, B, C, N and O were made to travel only as interstitials. This sort missed its lab check, of activation energies in metals. Differences between guests in one metal were off by 0.41 eV, or 148% of their measured size. Differences between metals' self-diffusion were off by 0.50 eV, or 54% of their measured size. Most guests' measurements are of the triple product, which includes segregation, and were compared with the route's top over the guest in the perfect crystal. The median of three of our higher-energy boundaries stood for a polycrystal. Each was taken in its easiest direction, though a real polycrystal needs the harder ones too."], "members": [{"member": "Cu (fcc)", "r²SCAN": 1.0, "PBEsol": 1.04, "RPBE": 0.86}, {"member": "Mo (bcc)", "r²SCAN": 2.48, "PBEsol": 2.51, "RPBE": 2.34}, {"member": "Rh (fcc)", "note": "For Ni as an interstitial, or on a site beside an interstitial Rh atom, at the boundary: its highest hop along [310] moves 5 atoms at once, by 9.8 Å in all, in a cell only 8.5 Å wide, so its barrier may depend on that width.", "r²SCAN": 1.84, "PBEsol": 1.96, "RPBE": 1.65}], "agreement": {"margin": 0.05, "all methods": {"on_each_member's_sign": {"agree": 3, "disagree": 0}, "on_each_pair's_order": {"agree": 3, "disagree": 0}}, "PBEsol against r²SCAN": {"on_each_member's_sign": {"agree": 3, "disagree": 0}, "on_each_pair's_order": {"agree": 3, "disagree": 0}, "mean_difference": 0.0633, "mean_absolute_difference_as_percent_of_the_mean_size": 3.6, "mean_absolute_difference_in_changes_between_members_as_percent_of_their_mean_size": 6.1}, "RPBE against r²SCAN": {"on_each_member's_sign": {"agree": 3, "disagree": 0}, "on_each_pair's_order": {"agree": 3, "disagree": 0}, "mean_difference": -0.157, "mean_absolute_difference_as_percent_of_the_mean_size": 8.8, "mean_absolute_difference_in_changes_between_members_as_percent_of_their_mean_size": 3.4}}}, {"quantity": "segregation energy of the lowest state, in eV (negative where it's bound)", "methods_and_checks": ["r²SCAN forms and saddles in the DFT code, from a learned potential's search, with the other methods as single points on those structures, scaled to their own lattices. They're at 0 K, with one defect in a small periodic cell. Each activation energy counts from the lowest state in its own cell, so a boundary that binds the mover can have a higher one than the crystal and still carry more. H, B, C, N and O were made to travel only as interstitials. This sort missed its lab check, of activation energies in metals. Differences between guests in one metal were off by 0.41 eV, or 148% of their measured size. Differences between metals' self-diffusion were off by 0.50 eV, or 54% of their measured size. Most guests' measurements are of the triple product, which includes segregation, and were compared with the route's top over the guest in the perfect crystal. The median of three of our higher-energy boundaries stood for a polycrystal. Each was taken in its easiest direction, though a real polycrystal needs the harder ones too."], "members": [{"member": "Cu (fcc)", "r²SCAN": 0.01, "PBEsol": 0.02, "RPBE": 0.01}, {"member": "Mo (bcc)", "r²SCAN": -1.27, "PBEsol": -1.2, "RPBE": -1.1}, {"member": "Rh (fcc)", "note": "For Ni as an interstitial, or on a site beside an interstitial Rh atom, at the boundary: its highest hop along [310] moves 5 atoms at once, by 9.8 Å in all, in a cell only 8.5 Å wide, so its barrier may depend on that width.", "r²SCAN": -0.15, "PBEsol": -0.18, "RPBE": -0.15}], "agreement": {"margin": 0.05, "all methods": {"on_each_member's_sign": {"agree": 2, "disagree": 0, "too_close_to_tell": 1}, "on_each_pair's_order": {"agree": 3, "disagree": 0}}, "PBEsol against r²SCAN": {"on_each_member's_sign": {"agree": 2, "disagree": 0, "too_close_to_tell": 1}, "on_each_pair's_order": {"agree": 3, "disagree": 0}, "mean_difference": 0.0167, "mean_absolute_difference_as_percent_of_the_mean_size": 7.7, "mean_absolute_difference_in_changes_between_members_as_percent_of_their_mean_size": 7.8}, "RPBE against r²SCAN": {"on_each_member's_sign": {"agree": 2, "disagree": 0, "too_close_to_tell": 1}, "on_each_pair's_order": {"agree": 3, "disagree": 0}, "mean_difference": 0.0567, "mean_absolute_difference_as_percent_of_the_mean_size": 11.9, "mean_absolute_difference_in_changes_between_members_as_percent_of_their_mean_size": 13.3}}}, {"quantity": "activation energy in the easiest direction less the perfect crystal's, in eV", "methods_and_checks": ["r²SCAN forms and saddles in the DFT code, from a learned potential's search, with the other methods as single points on those structures, scaled to their own lattices. They're at 0 K, with one defect in a small periodic cell. Each activation energy counts from the lowest state in its own cell, so a boundary that binds the mover can have a higher one than the crystal and still carry more. H, B, C, N and O were made to travel only as interstitials. This sort missed its lab check, of activation energies in metals. Differences between guests in one metal were off by 0.41 eV, or 148% of their measured size. Differences between metals' self-diffusion were off by 0.50 eV, or 54% of their measured size. Most guests' measurements are of the triple product, which includes segregation, and were compared with the route's top over the guest in the perfect crystal. The median of three of our higher-energy boundaries stood for a polycrystal. Each was taken in its easiest direction, though a real polycrystal needs the harder ones too."], "members": [{"member": "Cu (fcc)", "r²SCAN": -1.28, "PBEsol": -1.34, "RPBE": -1.12}, {"member": "Mo (bcc)", "r²SCAN": -1.56, "PBEsol": -1.35, "RPBE": -1.29}, {"member": "Rh (fcc)", "note": "For Ni as an interstitial, or on a site beside an interstitial Rh atom, at the boundary: its highest hop along [310] moves 5 atoms at once, by 9.8 Å in all, in a cell only 8.5 Å wide, so its barrier may depend on that width.", "r²SCAN": -1.59, "PBEsol": -1.81, "RPBE": -1.54}], "agreement": {"margin": 0.05, "all methods": {"on_each_member's_sign": {"agree": 3, "disagree": 0}, "on_each_pair's_order": {"agree": 1, "disagree": 0, "too_close_to_tell": 2}}, "PBEsol against r²SCAN": {"on_each_member's_sign": {"agree": 3, "disagree": 0}, "on_each_pair's_order": {"agree": 1, "disagree": 0, "too_close_to_tell": 2}, "mean_difference": -0.0233, "mean_absolute_difference_as_percent_of_the_mean_size": 11.1, "mean_absolute_difference_in_changes_between_members_as_percent_of_their_mean_size": 138.7}, "RPBE against r²SCAN": {"on_each_member's_sign": {"agree": 3, "disagree": 0}, "on_each_pair's_order": {"agree": 2, "disagree": 0, "too_close_to_tell": 1}, "mean_difference": 0.16, "mean_absolute_difference_as_percent_of_the_mean_size": 10.8, "mean_absolute_difference_in_changes_between_members_as_percent_of_their_mean_size": 71.0}}}, {"quantity": "activation energy of that mover's dilute flux in the easiest direction less the perfect crystal's, in eV (with the segregation energy counted)", "methods_and_checks": ["r²SCAN forms and saddles in the DFT code, from a learned potential's search, with the other methods as single points on those structures, scaled to their own lattices. They're at 0 K, with one defect in a small periodic cell. Each activation energy counts from the lowest state in its own cell, so a boundary that binds the mover can have a higher one than the crystal and still carry more. H, B, C, N and O were made to travel only as interstitials. This sort missed its lab check, of activation energies in metals. Differences between guests in one metal were off by 0.41 eV, or 148% of their measured size. Differences between metals' self-diffusion were off by 0.50 eV, or 54% of their measured size. Most guests' measurements are of the triple product, which includes segregation, and were compared with the route's top over the guest in the perfect crystal. The median of three of our higher-energy boundaries stood for a polycrystal. Each was taken in its easiest direction, though a real polycrystal needs the harder ones too."], "members": [{"member": "Cu (fcc)", "r²SCAN": -1.27, "PBEsol": -1.32, "RPBE": -1.11}, {"member": "Mo (bcc)", "r²SCAN": -2.84, "PBEsol": -2.55, "RPBE": -2.39}, {"member": "Rh (fcc)", "note": "For Ni as an interstitial, or on a site beside an interstitial Rh atom, at the boundary: its highest hop along [310] moves 5 atoms at once, by 9.8 Å in all, in a cell only 8.5 Å wide, so its barrier may depend on that width.", "r²SCAN": -1.74, "PBEsol": -1.99, "RPBE": -1.7}], "agreement": {"margin": 0.05, "all methods": {"on_each_member's_sign": {"agree": 3, "disagree": 0}, "on_each_pair's_order": {"agree": 3, "disagree": 0}}, "PBEsol against r²SCAN": {"on_each_member's_sign": {"agree": 3, "disagree": 0}, "on_each_pair's_order": {"agree": 3, "disagree": 0}, "mean_difference": -0.00333, "mean_absolute_difference_as_percent_of_the_mean_size": 10.1, "mean_absolute_difference_in_changes_between_members_as_percent_of_their_mean_size": 34.4}, "RPBE against r²SCAN": {"on_each_member's_sign": {"agree": 3, "disagree": 0}, "on_each_pair's_order": {"agree": 3, "disagree": 0}, "mean_difference": 0.217, "mean_absolute_difference_as_percent_of_the_mean_size": 11.1, "mean_absolute_difference_in_changes_between_members_as_percent_of_their_mean_size": 26.1}}}]}